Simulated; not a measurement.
{"material": "I4/m Ti₅Se₄(100) on Ia-3 Sc₂O₃(110)", "family": "metals on semiconductors and insulators", "design": {"substrate": "Sc2O3", "film": "Ti5Se4", "fit": 1}, "method": "One abrupt interface between two stoichiometric slabs in vacuum, at 0 K, with the film strained to the substrate. Indices are on the axes of each space group's standard setting. Each crystal was relaxed beforehand in r²SCAN+rVV10 in VASP. The learned potential PET-MAD ranked its faces and endings, and with D3 chose the arrangement, and but for magnetic metals and some other magnets set the film's thinning and inner displacements and each slab's far face, which DFT holds as they are. r²SCAN+rVV10 in our DFT code (PAW, 480 eV, dipole correction) relaxed up to 6 Å on each side of the interface, and the same atoms of each slab alone, for up to three pairs of endings. The values are those of the pair with the highest work of separation less the cost of its two cuts, which is the potential's less what the bare slabs gain in DFT. Band edges are those of the unstrained bulk crystals in HSE06, plus any spin–orbit shift from r²SCAN in VASP, lined up by the atoms' potentials in each slab's middle, and followed to the interface along any field there.", "check_against_measurements": {"summary": "The barriers were compared with published measurements on 249 pairs, whatever face was measured and with a pair's two barriers related by its measured gap, and were 0.45 eV off for electrons and 0.53 for holes (root mean square), with the largest misses on wide gaps. Their differences between two substrates under one metal beat predicting none, though for electrons only narrowly without the gaps of over 5 eV, but those between two metals on one substrate didn't: they were 0.44 eV off against 0.38, though 70% of those measured at 0.2 eV or more had the right sign. The works were compared with those of 62 pairs, mostly from liquid drops on ceramics or glass and then raised by 28% (the median by which the solid metals' calculated surface energies exceed their liquids' measured surface tensions), and were 0.76 J/m² too high on average, most of all on nitrides, SiC and diamond, and their differences were worse than predicting none (1.04 against 0.54 J/m²). The dipole is unchecked. Where two metals' barriers were calculated to differ by 0.65 eV or more, the measured difference was typically a third of that, so a ranking of metals is the calculation's, and may not hold in real contacts. The 25 electron barriers that were calculated at 0.6 eV or less, with 1.5 eV or more for holes, were 0.5 eV too low on average. About a fifth of the library was added after this comparison: most of its magnets, ordered alloys and semimetals, every crystal of over 24 atoms, and those with Pr, Nd or a noble gas. Eleven electron barriers with those metals, seven of them Cr's, were then 0.77 eV off, or 0.43 without Cr on BN, which was 2.2 eV too low. Three more were stopped unfinished.", "properties": {"electron barrier": {"bar": "missed, with an error in a change of substrate of 0.63 eV, against a bar of 0.40 and 1.31 for predicting no change", "least_change_taken_as_resolved": "0.65 eV"}, "hole barrier": {"bar": "missed, with an error in a change of substrate of 0.80 eV, against a bar of 0.40 and 1.71 for predicting no change", "least_change_taken_as_resolved": "0.8 eV"}}, "failed": {"a barrier's change between two metals on one substrate": "an error of 0.44 eV, against a bar of 0.40 and 0.38 for predicting no change", "work of separation": "an error in a change of 1.04 J/m², against a bar of 0.45 and 0.54 for predicting no change"}}, "known_limit": "Against measurements of liquid metals on crystals with a gap, this method's works of separation did worse than predicting no change. They are those of ideal, clean faces, and can be many times the measured ones, above all on diamond, SiC and nitrides.", "warnings": ["Only those faces of Sc₂O₃ that have small cells were tried, so it may have one of lower energy.", "Nothing tests how far the two crystals would react in time, or whether this interface could be grown. Other faces, endings or oxygen contents can give very different values."], "substrate": {"formula": "Sc2O3", "space_group": "Ia-3", "lattice_lengths_A": [9.841, 9.841, 9.841], "face": "(110)", "cells_in_the_ending": 1, "outer_planes_before_relaxing": "Sc₃O₃, ScO₃ at 0.4 Å, ScO₃ at 1.8 Å, Sc₃O₂ at 2.1 Å", "on_the_relaxed_bare_face": "each element's outermost atom lies at a depth of 0.0 Å for O and 0.1 Å for Sc", "hse06_gap_eV": 5.69, "r2scan_rvv10_gap_without_spin_orbit_coupling_eV": 4.42, "spin_orbit_coupling_included": false, "bare_ionisation_energy_eV": 6.5, "bare_electron_affinity_eV": 0.82}, "film": {"formula": "Ti5Se4", "space_group": "I4/m", "lattice_lengths_A": [9.658, 9.658, 3.485], "face": "(100)", "cells_in_the_ending": 1, "outer_planes_before_relaxing": "Se, Ti at 0.8 Å, Ti at 1.4 Å, Se at 2.1 Å", "on_the_relaxed_bare_face": "each element's outermost atom lies at a depth of 0.0 Å for Se and 0.9 Å for Ti", "note": "The lattice lengths are the unstrained crystal's, and the bare levels the strained film's.", "bare_work_function_eV": 3.48}, "fit": "4 cells of Ti₅Se₄(100) on 2 of Sc₂O₃(110), with [010] along [001], in 137.0 Å² and 348 atoms; the film is strained by +1.9% and −0.1% in the plane and −0.9% along its normal", "values": {"electron_barrier_eV": 1.57, "hole_barrier_eV": 4.12, "work_of_separation_J_per_m2": 0.9, "shortest_distance_across_A": 1.98, "interface_dipole_eV": 1.1}, "standard_errors": {"work_of_separation_J_per_m2": 0.01, "electron_barrier_eV": 0.11, "hole_barrier_eV": 0.11, "interface_dipole_eV": 0.04}, "definitions": {"electron_barrier_eV": "The substrate's conduction edge less the Fermi level.", "hole_barrier_eV": "The Fermi level less the substrate's valence edge.", "work_of_separation_J_per_m2": "The energy to part the interface into two relaxed slabs, with the film still strained.", "shortest_distance_across_A": "The shortest distance between an atom of the substrate and one of the film.", "interface_dipole_eV": "How far joining raises the film's levels against the substrate's, from where a common vacuum level puts them.", "standard_errors": "Rough allowances for tied endings, a field in a slab, charge in r²SCAN's bands or a semimetal's gap on the k-mesh. They aren't statistical, and leave out the method's own error."}, "search": ["the learned potential PET-MAD, with D3's dispersion, relaxed 32 placings of 2 pairs of endings, and has a work of separation of 1.00 J/m² for this one", "Sc₂O₃ ends, before relaxing and in one cell of its face, in Sc₃O₃, ScO₃ at 0.4 Å, ScO₃ at 1.8 Å, Sc₃O₂ at 2.1 Å", "Ti₅Se₄ ends, before relaxing and in one cell of its face, in Se, Ti at 0.8 Å, Ti at 1.4 Å, Se at 2.1 Å"], "other_endings": ["in the same DFT with Sc₂O₃ ending in ScO₃, Sc₃O₂ at 0.4 Å, O at 0.6 Å, Sc₃O₃ at 2.0 Å, which ranks 0.03 J/m² behind: electron barrier 1.34 eV, hole barrier 4.35 eV, dipole +1.17 eV and work of separation 0.88 J/m², with a bare ionisation energy of 6.65 eV for Sc₂O₃ and Ti–O nearest across (its joined cell's furthest atom, of O, moved 1.35 Å; less sure, for a rearranged joined cell)", "another pair of endings ties with the first, in this ranking or in the potential's alone, so its values could have come first"], "bonding": "shortest distance across 1.98 Å (Ti–O, the film's atom first); contacts within 1.17 times their covalent radii and 0.7 Å of both atoms' shortest: Ti–O 2.9 per nm² at 1.98–2.15 Å, Se–Sc 3.7 per nm² at 2.63–3.15 Å", "structure": {"cell_A": [[5.682, 8.035, 0.0], [-11.364, 8.035, 0.0], [0.0, 0.0, 50.4]], "symbols": "O Sc O O Sc Sc O Sc O O Sc O O O Sc Sc O O O Sc O Sc O O Sc Sc O Sc O O Sc O O O Sc Sc O O O Sc O Sc O O Sc Sc O Sc O O Sc O O O Sc Sc O O O Sc O Sc O O Sc Sc O Sc O O Sc O O O Sc Sc O O O Sc O Sc O O Sc Sc O Sc O O Sc O O O Sc Sc O O O Sc O Sc O O Sc Sc O Sc O O Sc O O O Sc Sc O O O Sc O Sc O O Sc Sc O Sc O O Sc O O O Sc Sc O O O Sc O Sc O O Sc Sc O Sc O O Sc O O O Sc Sc O O O Sc O Sc O O Sc Sc O Sc O O Sc O O O Sc Sc O O O Sc O Sc O O Sc Sc O Sc O O Sc O O O Sc Sc O O O Sc O Sc O O Sc Sc O Sc O O Sc O O O Sc Sc O O O Sc O Sc O O Sc Sc O Sc O O Sc O O O Sc Sc O O O Sc Se Ti Ti Se Ti Se Ti Ti Se Se Ti Ti Se Ti Se Ti Ti Se Se Ti Ti Se Ti Se Ti Ti Se Se Ti Ti Se Ti Se Ti Ti Se Se Ti Ti Se Ti Se Ti Ti Se Se Ti Ti Se Ti Se Ti Ti Se Se Ti Ti Se Ti Se Ti Ti Se Se Ti Ti Se Ti Se Ti Ti Se Se Ti Ti Se Ti Se Ti Ti Se Se Ti Ti Se Ti Se Ti Ti Se Se Ti Ti Se Ti Se Ti Ti Se Se Ti Ti Se Ti Se Ti Ti Se", "substrate_atoms": 240, "positions_from_the_learned_potential_A": [[-6.3, 11.97, 7.28], [1.15, 2.23, 7.54], [-3.69, 10.0, 7.36], [2.6, 6.44, 7.5], [-7.12, 8.0, 7.72], [-1.48, 4.0, 7.7], [-8.2, 9.74, 7.52], [-6.87, 13.83, 7.87], [-1.93, 6.01, 7.87], [0.7, 4.11, 7.84], [-6.97, 10.88, 8.88], [0.42, 7.02, 9.11], [-10.43, 9.22, 9.19], [-6.14, 8.91, 9.17], [-4.07, 9.3, 9.27], [1.64, 5.3, 9.19], [4.75, 7.26, 9.43], [-4.9, 11.29, 9.47], [-7.72, 12.76, 9.41], [-1.66, 7.12, 9.52], [0.83, 4.02, 10.68], [-7.33, 8.18, 10.81], [-7.86, 10.26, 10.75], [-5.02, 13.71, 10.96], [-9.94, 10.04, 11.05], [4.25, 6.02, 11.03], [2.17, 6.35, 11.07], [-1.21, 3.86, 11.27], [-3.51, 9.82, 11.27], [-9.33, 8.02, 11.34], [1.62, 4.88, 12.5], [4.86, 7.31, 12.58], [-6.5, 8.76, 12.59], [-7.58, 12.82, 12.65], [-7.31, 10.76, 12.74], [-1.62, 6.74, 12.74], [-5.27, 11.19, 12.83], [1.9, 2.82, 12.9], [-0.41, 5.01, 12.91], [-4.46, 9.18, 12.99], [-0.67, 7.93, 14.16], [4.06, 6.17, 14.24], [1.9, 5.99, 14.24], [-0.41, 2.16, 14.41], [-1.42, 4.02, 14.48], [-7.1, 8.04, 14.48], [-5.27, 13.92, 14.56], [-9.74, 9.9, 14.73], [-7.58, 10.08, 14.73], [-5.01, 8.14, 14.81], [-1.22, 6.89, 15.98], [-5.27, 11.06, 16.06], [-7.58, 13.25, 16.07], [-0.41, 4.89, 16.13], [1.62, 5.31, 16.22], [-4.06, 9.33, 16.22], [1.9, 3.25, 16.31], [0.82, 7.31, 16.38], [-10.55, 8.76, 16.39], [-7.31, 11.19, 16.47], [3.66, 8.03, 17.64], [-4.46, 12.2, 17.72], [-2.17, 6.26, 17.72], [-7.85, 9.71, 17.89], [4.26, 6.03, 17.96], [1.42, 2.01, 17.96], [-0.67, 2.34, 18.04], [1.62, 7.89, 18.21], [2.17, 5.8, 18.21], [-6.5, 12.06, 18.29], [-4.06, 8.9, 19.45], [2.02, 3.29, 19.54], [-0.82, 4.74, 19.54], [-10.43, 8.8, 19.61], [-1.62, 6.74, 19.7], [-7.31, 10.76, 19.7], [0.41, 7.17, 19.79], [4.74, 6.84, 19.86], [-6.09, 9.03, 19.87], [1.22, 5.17, 19.95], [-6.35, 11.95, 21.12], [1.22, 2.15, 21.19], [-3.78, 10.0, 21.19], [2.43, 6.17, 21.37], [-7.1, 8.04, 21.44], [-1.42, 4.02, 21.44], [-8.11, 9.9, 21.52], [-6.9, 13.92, 21.69], [-1.9, 6.07, 21.69], [0.67, 4.12, 21.76], [-6.92, 10.88, 22.9], [0.41, 7.06, 23.06], [-10.46, 9.19, 23.03], [-6.09, 8.91, 23.11], [-4.05, 9.3, 23.1], [1.6, 5.31, 23.13], [4.74, 7.24, 23.28], [-4.86, 11.35, 23.3], [-7.73, 12.77, 23.31], [-1.64, 7.19, 23.36], [0.8, 3.97, 24.55], [-7.35, 8.15, 24.65], [-7.97, 10.19, 24.55], [-5.03, 13.77, 25.0], [1.36, 1.97, 24.94], [4.18, 5.91, 24.86], [2.18, 6.42, 24.99], [-1.23, 3.92, 25.18], [-3.45, 9.78, 25.06], [-9.37, 8.01, 25.3], [1.59, 4.73, 26.3], [5.15, 7.52, 27.23], [-6.65, 8.7, 26.51], [-7.72, 12.65, 26.18], [-7.42, 10.7, 26.44], [-1.67, 6.7, 26.46], [-5.42, 10.98, 26.19], [1.87, 2.74, 26.78], [-0.37, 5.21, 26.7], [-4.7, 9.04, 26.5], [-3.46, 3.94, 7.28], [-1.69, 10.27, 7.54], [-0.85, 1.97, 7.36], [-5.92, 6.44, 7.5], [1.4, 8.0, 7.72], [-4.32, 12.03, 7.7], [0.32, 9.74, 7.52], [-4.03, 5.79, 7.87], [-4.77, 14.04, 7.87], [-2.14, 12.14, 7.84], [1.55, 10.88, 8.88], [-8.11, 7.02, 9.11], [-1.91, 9.22, 9.19], [2.39, 8.91, 9.17], [-1.23, 1.27, 9.27], [-6.88, 5.3, 9.19], [-3.77, 7.26, 9.43], [-2.06, 3.25, 9.47], [-4.88, 4.73, 9.41], [-4.5, 15.15, 9.52], [-2.01, 12.05, 10.68], [1.2, 8.18, 10.81], [0.66, 10.26, 10.75], [-2.18, 5.68, 10.96], [-1.42, 10.04, 11.05], [-4.27, 6.02, 11.03], [-6.36, 6.35, 11.07], [-4.05, 11.9, 11.27], [-0.67, 1.78, 11.27], [-0.8, 8.02, 11.34], [-6.9, 4.88, 12.5], [-3.66, 7.31, 12.58], [2.02, 8.76, 12.59], [-4.74, 4.79, 12.65], [1.22, 10.76, 12.74], [-4.46, 14.78, 12.74], [-2.43, 3.15, 12.83], [-0.94, 10.85, 12.9], [-3.25, 13.05, 12.91], [-1.62, 1.15, 12.99], [-9.19, 7.93, 14.16], [-4.46, 6.17, 14.24], [-6.62, 5.99, 14.24], [-3.25, 10.19, 14.41], [-4.26, 12.05, 14.48], [1.42, 8.04, 14.48], [-2.43, 5.88, 14.56], [-1.22, 9.9, 14.73], [0.94, 10.08, 14.73], [3.51, 8.14, 14.81], [-9.74, 6.89, 15.98], [-2.43, 3.02, 16.06], [-4.74, 5.22, 16.07], [-3.25, 12.92, 16.13], [-6.9, 5.31, 16.22], [-1.22, 1.29, 16.22], [-0.94, 11.28, 16.31], [-7.7, 7.31, 16.38], [-2.02, 8.76, 16.39], [-4.46, 3.16, 16.47], [-4.86, 8.03, 17.64], [-1.62, 4.16, 17.72], [-5.01, 14.29, 17.72], [0.67, 9.71, 17.89], [-4.26, 6.03, 17.96], [-1.42, 10.04, 17.96], [-3.51, 10.37, 18.04], [-6.9, 7.89, 18.21], [-6.35, 5.8, 18.21], [-3.66, 4.02, 18.29], [-1.22, 0.86, 19.45], [-0.82, 11.33, 19.54], [-3.66, 12.78, 19.54], [-1.9, 8.8, 19.61], [-4.46, 14.78, 19.7], [1.22, 10.76, 19.7], [-8.11, 7.17, 19.79], [-3.78, 6.84, 19.86], [2.43, 9.03, 19.87], [-7.31, 5.17, 19.95], [-3.51, 3.92, 21.12], [-1.62, 10.19, 21.19], [-0.94, 1.97, 21.19], [-6.09, 6.17, 21.37], [1.42, 8.04, 21.44], [-4.26, 12.05, 21.44], [0.41, 9.9, 21.52], [-4.06, 5.88, 21.69], [-4.74, 14.1, 21.69], [-2.17, 12.15, 21.76], [-4.06, 2.88, 22.91], [-8.13, 7.02, 23.03], [-1.86, 9.26, 23.04], [2.4, 8.9, 23.13], [-1.24, 1.27, 23.14], [-6.89, 5.31, 23.15], [-3.78, 7.28, 23.24], [-2.02, 3.27, 23.35], [-4.88, 4.73, 23.34], [-4.49, 15.21, 23.39], [-2.0, 12.07, 24.75], [1.21, 8.15, 24.68], [0.71, 10.24, 24.75], [-2.2, 5.7, 24.76], [-1.42, 10.03, 24.94], [-4.29, 6.04, 24.94], [-6.36, 6.37, 24.96], [-4.13, 11.84, 25.07], [-0.73, 1.67, 25.19], [-0.81, 8.05, 25.26], [-6.84, 4.92, 26.37], [-3.62, 7.33, 26.45], [2.09, 8.91, 26.96], [-4.83, 4.78, 26.42], [1.31, 10.91, 26.58], [-4.43, 14.81, 26.59], [-2.37, 3.17, 26.66], [-0.82, 10.93, 27.04], [-3.07, 13.41, 27.22], [-1.62, 1.31, 26.92], [0.14, 9.24, 43.12], [-2.24, 8.9, 42.19], [2.22, 9.17, 41.59], [-1.7, 6.64, 41.09], [-0.19, 8.78, 40.45], [1.37, 10.98, 39.96], [-2.72, 8.22, 39.25], [1.96, 8.81, 38.63], [-4.12, 6.24, 38.35], [-0.52, 8.31, 37.85], [-3.74, 3.75, 37.6], [-1.93, 6.31, 36.97], [-0.29, 11.65, 36.29], [-4.45, 5.77, 35.73], [-2.92, 7.92, 35.17], [-4.12, 3.21, 34.49], [-2.32, 5.76, 33.88], [0.16, 9.26, 33.57], [-4.79, 5.28, 33.1], [-2.31, 8.76, 32.83], [2.32, 9.35, 32.09], [-1.75, 6.55, 31.54], [-0.2, 8.75, 30.99], [1.28, 10.86, 30.15], [-2.66, 8.35, 29.97], [1.8, 8.6, 28.97], [-0.65, 8.18, 28.45], [-2.7, 11.25, 43.12], [-5.08, 10.91, 42.19], [-0.62, 11.18, 41.59], [-4.55, 8.64, 41.09], [-3.03, 10.79, 40.45], [-1.47, 12.99, 39.96], [-5.56, 10.23, 39.25], [-0.88, 10.82, 38.63], [-6.96, 8.25, 38.35], [-3.36, 10.32, 37.85], [-6.58, 5.76, 37.6], [-4.77, 8.32, 36.97], [-3.13, 13.66, 36.29], [-7.29, 7.77, 35.73], [-5.76, 9.93, 35.17], [-6.96, 5.22, 34.49], [-5.17, 7.76, 33.89], [-2.67, 11.28, 33.59], [-7.63, 7.3, 33.1], [-5.15, 10.8, 32.86], [-0.49, 11.33, 32.13], [-4.6, 8.6, 31.57], [-3.01, 10.79, 31.02], [-1.45, 12.89, 30.29], [-5.48, 10.43, 30.03], [-1.01, 10.67, 28.97], [-3.48, 10.26, 28.48], [-5.54, 13.26, 43.12], [3.45, 4.88, 42.19], [-3.46, 13.19, 41.59], [-7.39, 10.65, 41.09], [-5.87, 12.8, 40.45], [-4.31, 15.0, 39.96], [2.97, 4.2, 39.25], [-3.72, 12.83, 38.63], [1.56, 2.22, 38.35], [-6.2, 12.33, 37.85], [-9.42, 7.77, 37.6], [-7.62, 10.33, 36.97], [5.39, 7.63, 36.29], [1.23, 1.75, 35.73], [-8.61, 11.94, 35.17], [-9.81, 7.23, 34.49], [-8.01, 9.77, 33.9], [-5.52, 13.3, 33.62], [0.89, 1.27, 33.1], [3.35, 4.79, 32.86], [-3.34, 13.36, 32.15], [-7.42, 10.62, 31.6], [-5.84, 12.85, 31.07], [-4.34, 14.95, 30.26], [-8.24, 12.36, 29.98], [-3.65, 12.75, 29.03], [-6.13, 12.39, 28.54], [2.98, 7.23, 43.12], [0.6, 6.89, 42.19], [5.06, 7.17, 41.59], [1.14, 4.63, 41.09], [2.65, 6.78, 40.45], [4.21, 8.97, 39.96], [0.12, 6.21, 39.25], [4.8, 6.8, 38.63], [-1.28, 4.23, 38.35], [2.32, 6.31, 37.85], [-0.9, 1.75, 37.6], [0.91, 4.3, 36.97], [2.55, 9.64, 36.29], [-1.61, 3.76, 35.73], [-0.08, 5.91, 35.17], [-1.28, 1.21, 34.49], [0.52, 3.75, 33.88], [3.0, 7.29, 33.57], [-1.95, 3.28, 33.1], [0.51, 6.76, 32.83], [5.18, 7.34, 32.13], [1.11, 4.56, 31.55], [2.64, 6.79, 31.0], [4.1, 8.97, 30.19], [0.22, 6.3, 29.92], [4.73, 6.79, 29.03], [2.32, 6.18, 28.47]], "relaxed_positions_A": [[-6.3, 11.97, 7.28], [1.15, 2.23, 7.54], [-3.69, 10.0, 7.36], [2.6, 6.44, 7.5], [-7.12, 8.0, 7.72], [-1.48, 4.0, 7.7], [-8.2, 9.74, 7.52], [-6.87, 13.83, 7.87], [-1.93, 6.01, 7.87], [0.7, 4.11, 7.84], [-6.97, 10.88, 8.88], [0.42, 7.02, 9.11], [-10.43, 9.22, 9.19], [-6.14, 8.91, 9.17], [-4.07, 9.3, 9.27], [1.64, 5.3, 9.19], [4.75, 7.26, 9.43], [-4.9, 11.29, 9.47], [-7.72, 12.76, 9.41], [-1.66, 7.12, 9.52], [0.83, 4.02, 10.68], [-7.33, 8.18, 10.81], [-7.86, 10.26, 10.75], [-5.02, 13.71, 10.96], [-9.94, 10.04, 11.05], [4.25, 6.02, 11.03], [2.17, 6.35, 11.07], [-1.21, 3.86, 11.27], [-3.51, 9.82, 11.27], [-9.33, 8.02, 11.34], [1.62, 4.88, 12.5], [4.86, 7.31, 12.58], [-6.5, 8.76, 12.59], [-7.58, 12.82, 12.65], [-7.31, 10.76, 12.74], [-1.62, 6.74, 12.74], [-5.27, 11.19, 12.83], [1.9, 2.82, 12.9], [-0.41, 5.01, 12.91], [-4.46, 9.18, 12.99], [-0.67, 7.93, 14.16], [4.06, 6.17, 14.24], [1.9, 5.99, 14.24], [-0.41, 2.16, 14.41], [-1.42, 4.02, 14.48], [-7.1, 8.04, 14.48], [-5.27, 13.92, 14.56], [-9.74, 9.9, 14.73], [-7.58, 10.08, 14.73], [-5.01, 8.14, 14.81], [-1.22, 6.89, 15.98], [-5.27, 11.06, 16.06], [-7.58, 13.25, 16.07], [-0.41, 4.89, 16.13], [1.62, 5.31, 16.22], [-4.06, 9.33, 16.22], [1.9, 3.25, 16.31], [0.82, 7.31, 16.38], [-10.55, 8.76, 16.39], [-7.31, 11.19, 16.47], [3.66, 8.03, 17.64], [-4.46, 12.2, 17.72], [-2.17, 6.26, 17.72], [-7.85, 9.71, 17.89], [4.26, 6.03, 17.96], [1.42, 2.01, 17.96], [-0.67, 2.34, 18.04], [1.62, 7.89, 18.21], [2.17, 5.8, 18.21], [-6.5, 12.06, 18.29], [-4.06, 8.9, 19.45], [2.02, 3.29, 19.54], [-0.82, 4.74, 19.54], [-10.43, 8.8, 19.61], [-1.62, 6.74, 19.7], [-7.31, 10.76, 19.7], [0.41, 7.17, 19.79], [4.74, 6.84, 19.86], [-6.09, 9.03, 19.87], [1.22, 5.17, 19.95], [-6.35, 11.95, 21.12], [1.22, 2.15, 21.19], [-3.78, 10.0, 21.19], [2.43, 6.17, 21.37], [-7.1, 8.04, 21.44], [-1.42, 4.02, 21.44], [-8.11, 9.9, 21.52], [-6.9, 13.92, 21.69], [-1.9, 6.07, 21.69], [0.67, 4.12, 21.76], [-6.9, 10.89, 22.93], [0.41, 7.06, 23.04], [-10.45, 9.2, 23.0], [-6.08, 8.91, 23.09], [-4.04, 9.32, 23.13], [1.61, 5.32, 23.17], [4.74, 7.25, 23.26], [-4.84, 11.36, 23.3], [-7.71, 12.79, 23.31], [-1.64, 7.19, 23.38], [0.81, 3.97, 24.54], [-7.35, 8.16, 24.65], [-7.96, 10.19, 24.54], [-5.03, 13.77, 24.93], [1.37, 1.98, 24.93], [4.18, 5.95, 24.91], [2.16, 6.4, 24.97], [-1.23, 3.9, 25.2], [-3.45, 9.8, 25.07], [-9.37, 8.02, 25.27], [1.59, 4.74, 26.33], [5.05, 7.41, 27.06], [-6.64, 8.7, 26.49], [-7.72, 12.63, 26.16], [-7.43, 10.68, 26.48], [-1.69, 6.68, 26.46], [-5.43, 10.98, 26.18], [1.85, 2.73, 26.76], [-0.38, 5.19, 26.66], [-4.69, 9.07, 26.55], [-3.46, 3.94, 7.28], [-1.69, 10.27, 7.54], [-0.85, 1.97, 7.36], [-5.92, 6.44, 7.5], [1.4, 8.0, 7.72], [-4.32, 12.03, 7.7], [0.32, 9.74, 7.52], [-4.03, 5.79, 7.87], [-4.77, 14.04, 7.87], [-2.14, 12.14, 7.84], [1.55, 10.88, 8.88], [-8.11, 7.02, 9.11], [-1.91, 9.22, 9.19], [2.39, 8.91, 9.17], [-1.23, 1.27, 9.27], [-6.88, 5.3, 9.19], [-3.77, 7.26, 9.43], [-2.06, 3.25, 9.47], [-4.88, 4.73, 9.41], [-4.5, 15.15, 9.52], [-2.01, 12.05, 10.68], [1.2, 8.18, 10.81], [0.66, 10.26, 10.75], [-2.18, 5.68, 10.96], [-1.42, 10.04, 11.05], [-4.27, 6.02, 11.03], [-6.36, 6.35, 11.07], [-4.05, 11.9, 11.27], [-0.67, 1.78, 11.27], [-0.8, 8.02, 11.34], [-6.9, 4.88, 12.5], [-3.66, 7.31, 12.58], [2.02, 8.76, 12.59], [-4.74, 4.79, 12.65], [1.22, 10.76, 12.74], [-4.46, 14.78, 12.74], [-2.43, 3.15, 12.83], [-0.94, 10.85, 12.9], [-3.25, 13.05, 12.91], [-1.62, 1.15, 12.99], [-9.19, 7.93, 14.16], [-4.46, 6.17, 14.24], [-6.62, 5.99, 14.24], [-3.25, 10.19, 14.41], [-4.26, 12.05, 14.48], [1.42, 8.04, 14.48], [-2.43, 5.88, 14.56], [-1.22, 9.9, 14.73], [0.94, 10.08, 14.73], [3.51, 8.14, 14.81], [-9.74, 6.89, 15.98], [-2.43, 3.02, 16.06], [-4.74, 5.22, 16.07], [-3.25, 12.92, 16.13], [-6.9, 5.31, 16.22], [-1.22, 1.29, 16.22], [-0.94, 11.28, 16.31], [-7.7, 7.31, 16.38], [-2.02, 8.76, 16.39], [-4.46, 3.16, 16.47], [-4.86, 8.03, 17.64], [-1.62, 4.16, 17.72], [-5.01, 14.29, 17.72], [0.67, 9.71, 17.89], [-4.26, 6.03, 17.96], [-1.42, 10.04, 17.96], [-3.51, 10.37, 18.04], [-6.9, 7.89, 18.21], [-6.35, 5.8, 18.21], [-3.66, 4.02, 18.29], [-1.22, 0.86, 19.45], [-0.82, 11.33, 19.54], [-3.66, 12.78, 19.54], [-1.9, 8.8, 19.61], [-4.46, 14.78, 19.7], [1.22, 10.76, 19.7], [-8.11, 7.17, 19.79], [-3.78, 6.84, 19.86], [2.43, 9.03, 19.87], [-7.31, 5.17, 19.95], [-3.51, 3.92, 21.12], [-1.62, 10.19, 21.19], [-0.94, 1.97, 21.19], [-6.09, 6.17, 21.37], [1.42, 8.04, 21.44], [-4.26, 12.05, 21.44], [0.41, 9.9, 21.52], [-4.06, 5.88, 21.69], [-4.74, 14.1, 21.69], [-2.17, 12.15, 21.76], [-4.06, 2.87, 22.94], [-8.14, 7.03, 23.0], [-1.86, 9.26, 23.03], [2.41, 8.89, 23.12], [-1.24, 1.28, 23.16], [-6.89, 5.31, 23.17], [-3.78, 7.28, 23.22], [-2.02, 3.28, 23.33], [-4.89, 4.74, 23.32], [-4.49, 15.22, 23.4], [-1.99, 12.07, 24.7], [1.22, 8.16, 24.73], [0.69, 10.24, 24.71], [-2.21, 5.69, 24.75], [-1.41, 10.04, 24.97], [-4.3, 6.04, 24.95], [-6.38, 6.36, 24.95], [-4.11, 11.86, 25.11], [-0.72, 1.68, 25.17], [-0.82, 8.03, 25.27], [-6.86, 4.9, 26.37], [-3.64, 7.34, 26.41], [2.07, 8.85, 26.79], [-4.84, 4.77, 26.39], [1.29, 10.88, 26.59], [-4.45, 14.78, 26.57], [-2.37, 3.13, 26.65], [-0.87, 10.91, 26.94], [-3.14, 13.3, 27.1], [-1.66, 1.25, 26.9], [0.1, 9.19, 43.2], [-2.28, 8.85, 42.28], [2.18, 9.12, 41.67], [-1.75, 6.58, 41.17], [-0.23, 8.73, 40.53], [1.33, 10.93, 40.05], [-2.76, 8.17, 39.34], [1.92, 8.76, 38.71], [-4.16, 6.19, 38.43], [-0.56, 8.26, 37.94], [-3.78, 3.7, 37.68], [-1.97, 6.26, 37.06], [-0.33, 11.6, 36.37], [-4.49, 5.71, 35.81], [-2.96, 7.87, 35.26], [-4.16, 3.16, 34.57], [-2.35, 5.72, 33.96], [0.14, 9.23, 33.59], [-4.83, 5.25, 33.18], [-2.35, 8.7, 32.91], [2.35, 9.28, 32.15], [-1.79, 6.51, 31.59], [-0.23, 8.71, 31.01], [1.27, 10.84, 30.33], [-2.73, 8.36, 30.05], [1.64, 8.74, 28.89], [-0.74, 8.07, 28.52], [-2.74, 11.2, 43.2], [-5.12, 10.86, 42.28], [-0.66, 11.13, 41.67], [-4.59, 8.59, 41.17], [-3.07, 10.74, 40.53], [-1.52, 12.94, 40.05], [-5.6, 10.18, 39.34], [-0.92, 10.77, 38.71], [-7.0, 8.2, 38.43], [-3.4, 10.27, 37.94], [-6.63, 5.71, 37.68], [-4.82, 8.27, 37.06], [-3.17, 13.61, 36.37], [-7.33, 7.72, 35.81], [-5.81, 9.88, 35.26], [-7.01, 5.17, 34.57], [-5.2, 7.72, 33.99], [-2.71, 11.21, 33.65], [-7.66, 7.26, 33.19], [-5.2, 10.75, 32.94], [-0.56, 11.32, 32.18], [-4.62, 8.57, 31.68], [-3.03, 10.79, 31.05], [-1.52, 12.82, 30.18], [-5.45, 10.36, 30.09], [-0.83, 10.55, 28.89], [-3.44, 10.31, 28.51], [-5.58, 13.21, 43.2], [3.4, 4.83, 42.28], [-3.5, 13.14, 41.67], [-7.43, 10.6, 41.17], [-5.91, 12.75, 40.53], [-4.36, 14.94, 40.05], [2.92, 4.15, 39.34], [-3.76, 12.78, 38.71], [1.52, 2.17, 38.43], [-6.24, 12.28, 37.94], [-9.47, 7.72, 37.68], [-7.66, 10.28, 37.06], [5.35, 7.58, 36.37], [1.19, 1.7, 35.81], [-8.65, 11.88, 35.26], [-9.85, 7.18, 34.57], [-8.04, 9.73, 33.97], [-5.55, 13.27, 33.64], [0.86, 1.24, 33.19], [3.32, 4.73, 32.94], [-3.33, 13.29, 32.21], [-7.45, 10.59, 31.65], [-5.87, 12.82, 31.07], [-4.36, 14.95, 30.41], [-8.32, 12.39, 30.05], [-3.86, 12.92, 28.94], [-6.23, 12.25, 28.59], [2.94, 7.18, 43.2], [0.56, 6.84, 42.28], [5.02, 7.11, 41.67], [1.1, 4.58, 41.17], [2.61, 6.72, 40.53], [4.17, 8.92, 40.05], [0.08, 6.16, 39.34], [4.76, 6.75, 38.71], [-1.32, 4.18, 38.43], [2.28, 6.25, 37.94], [-0.94, 1.69, 37.68], [0.87, 4.25, 37.06], [2.51, 9.59, 36.37], [-1.65, 3.7, 35.81], [-0.12, 5.86, 35.26], [-1.32, 1.15, 34.57], [0.49, 3.71, 33.98], [2.95, 7.22, 33.63], [-1.98, 3.23, 33.18], [0.47, 6.71, 32.91], [5.11, 7.33, 32.2], [1.09, 4.54, 31.66], [2.67, 6.79, 31.02], [4.06, 8.9, 30.02], [0.26, 6.26, 30.01], [4.93, 6.67, 28.91], [2.33, 6.23, 28.48]], "largest_force_eV_per_A": 0.065}, "run_times": ["structure search with the learned potential PET-MAD and D3 (348 atoms): 796 s on 16 vCPUs (AMD EPYC).", "r²SCAN+rVV10 potentials and edges of a bulk crystal in our DFT code (40 atoms): 10 s on 16 vCPUs (Intel Xeon).", "HSE06 band edges of a bulk crystal in our DFT code (40 atoms): 41 s on 60 vCPUs (AMD EPYC).", "r²SCAN+rVV10 relaxation of a slab in our DFT code, 4 runs (108 to 348 atoms): 171 to 3,947 s each on 16 vCPUs (AMD EPYC, Intel Xeon).", "r²SCAN+rVV10 single point of a slab in our DFT code, 2 runs (348 atoms): 524 to 1,066 s each on 60 vCPUs (AMD EPYC, Intel Xeon).", "r²SCAN+rVV10 single point of a slab in our DFT code, 3 runs (108 to 240 atoms): 218 to 387 s each on 16 vCPUs (AMD EPYC, Intel Xeon).", "r²SCAN+rVV10 relaxation of a slab in our DFT code (348 atoms): 1,655 s on 60 vCPUs (AMD EPYC).", "r²SCAN+rVV10 relaxation of a slab in our DFT code, with no result as it stopped with an error, 2 runs: 966 to 980 s each on 16 vCPUs (Intel Xeon)."]}